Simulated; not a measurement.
{"formula": "Y2MnB6", "space_group": "Pbam", "property": "altermagnetism and spin splitting", "method": {"name": "r²SCAN", "program": "dft", "known_error": "Its classing of a given order agreed with a second analysis for all 137 antiferromagnets in our tests, so it is as sure as the calculated order and structure."}, "notes": ["The remaining notes are on the crystal's structure and ground state.", "r²SCAN can give a metal moments that are too large, or that the real one lacks, and can choose the wrong order."], "values": {"is_altermagnet": false, "largest_spin_moment_within_a_sphere_μB": 2.19, "best_other_order_less_best_altermagnet_meV_per_magnetic_atom": -47}, "structure": {"cell": {"a": 9.167, "b": 11.546, "c": 3.57}, "sites": [["Y", "4g", 0.0564, 0.1287, 0], ["Y", "4g", 0.1767, 0.4148, 0], ["Mn", "4g", 0.1389, 0.6795, 0], ["B", "4h", 0.0164, 0.2884, 0.5], ["B", "4h", 0.0526, 0.5672, 0.5], ["B", "4h", 0.1088, 0.9699, 0.5], ["B", "4h", 0.1331, 0.8142, 0.5], ["B", "4h", 0.2085, 0.2347, 0.5], ["B", "4h", 0.2532, 0.0811, 0.5]], "relaxed_in": "r²SCAN", "starting_structure": "a guess, made by putting other elements into a known structure and scaling its cell"}, "ground_state": {"method": "r²SCAN", "program": "dft", "energy_above_hull_meV_per_atom": 19, "magnetic_order": "antiferromagnetic"}, "notes_on_the_results": {"notes": ["In the calculated order, spins are parallel out to 3.57 Å, and opposed in all of the Mn–Mn pairs at 4.86 Å and in all at 6.03 Å. The real crystal's pattern can be another.", "It isn't an altermagnet, since an inversion takes one spin's atoms to the other's, which makes the two spins' bands the same at every k-point. Of the orders that were searched, the best altermagnet lies 47 meV per Mn higher. That compares the best order of each sort on the structure and k-points of the search's rougher runs, and so leaves out what each gains by relaxing."]}}